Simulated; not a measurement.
{"formula": "InP5", "space_group": "Pmc2_1", "property": "band gap", "method": {"name": "HSE06, without phonons or spin–orbit coupling, but for the values that name the coupling", "program": "dft", "known_error": "In our tests on 27 semiconductors to which it gave under 1 eV, HSE06 missed the measured gap by 0.2 eV on average."}, "notes": ["HSE06's band edges were sought on its k-mesh, at points where the ground state's bands lie at or near their edges, and where its own levels pointed to a narrower gap. So a place that symmetry doesn't fix is usually taken from those bands, and is only rough.", "Coordinates of k are in the reciprocal axes of the conventional cell."], "caution": "The crystal's structure or ground state is in some doubt; see the notes after the results.", "values": {"band_gap_eV": 0.91, "gap_type": "indirect", "valence_top_at": "near k = (0.39, 0, 0)", "conduction_bottom_at": "near k = (0, 0.41, 0)", "least_direct_gap_eV": 1.2, "least_direct_gap_at": "near k = (0, 0.37, 0.09)", "band_gap_with_spin_orbit_eV": 0.89}, "structure": {"cell": {"a": 6.447, "b": 6.603, "c": 11.988}, "sites": [["In", "2a", 0, 0.0239, 0], ["In", "2b", 0.5, 0.2455, 0.3318], ["P", "2a", 0, 0.3619, 0.2941], ["P", "2a", 0, 0.3121, 0.8195], ["P", "2a", 0, 0.3952, 0.1158], ["P", "2b", 0.5, 0.1421, 0.9793], ["P", "2b", 0.5, 0.3209, 0.8247], ["P", "2b", 0.5, 0.3847, 0.1066], ["P", "4c", 0.251, 0.394, 0.568], ["P", "4c", 0.2528, 0.1831, 0.7172]], "relaxed_in": "r²SCAN+rVV10", "starting_structure": "a guess, made by putting other elements into another crystal's structure, and relaxing or resizing it with learned potentials"}, "ground_state": {"method": "r²SCAN+rVV10", "program": "dft", "energy_above_hull_meV_per_atom": 103, "band_gap_eV": 0.65, "magnetic_order": "none"}, "notes_on_the_results": {"notes": ["The gap with spin–orbit coupling is HSE06's, less the 0.02 eV that the coupling takes from the gap in r²SCAN on this structure.", "The remaining notes are on the crystal's structure and ground state.", "The crystal's strongest bonds, judged by their lengths, formed layers before its relaxation, and now form a three-dimensional network."]}, "run_times": {"this_property": ["HSE06 single point with band energies (24 atoms, 32 k-points, bands at 6 k-points): 40 s on 32 vCPUs (AMD EPYC).", "r²SCAN single point, 2 runs (24 atoms): 14 s (18 k-points) and 22 s (72 k-points) on 4 vCPUs (AMD EPYC).", "r²SCAN single point with band energies, 3 runs (24 atoms, 48 k-points): from 13 s (bands at 26 k-points) to 17 s (bands at 72 k-points) on 16 vCPUs (AMD EPYC), summing to 44 s.", "r²SCAN+SOC single point with band energies (24 atoms, 36 k-points, with a search for the band edges over many further k-points): 1.8 min on 16 vCPUs (AMD EPYC).", "Together these used 64 vCPU-minutes.", "Of these, the runs added for a study of the band edges with spin–orbit coupling (methods run: r²SCAN, r²SCAN+SOC) used 42 vCPU-minutes.", "A calculation may also rest on runs that weren't added for it."]}}